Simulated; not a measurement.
{"series": "The ideal strength of bcc crystals in tension along [2 2 1]", "what_changes": "the crystal", "about": "These values are gathered from the members' own records, and the series may have further members that aren't given here. A pair of members is compared in the methods that have both. The methods disagree on it if two put it in opposite orders, each by more than any stated margin, and it's otherwise too close to tell if one is within that margin. Signs are counted likewise. A percentage is null where the mean size is within the margin. Agreement between methods doesn't show that they're right.", "quantities": [{"quantity": "the peak stress, in GPa", "methods_and_checks": ["The ideal strength is the first peak of the true stress against the engineering strain, along a path that keeps the cell's periodicity and the symmetry that the load leaves. It is an upper bound for a crystal with no defects, and real ones usually fail far below it. Each functional followed its own path in VASP 6.6.1 (a patched build). On the cases calculated so far, the main method missed its check against published measurements, most of them taken from abstracts or at second hand: the limit in tension should be at least the strength of the best whiskers, nanowires and sheets, and was 2.4 times that at the median of 31 axes. But it was over 10% below in 5, mostly fcc metals along [1 1 0], whose measurements are themselves doubtful. Over all, the order was right in 84% of the pairs whose measurements differ by over 30%."], "members": [{"member": "bcc Mo", "note": "In r²SCAN the path becomes unstable at about 21.1% strain and 32.5 GPa, which is 95% of its highest stress, by a soft phonon at q = (1, 0, 0). Beyond that the crystal would leave this path. It may fail there, or turn into a less symmetric form that carries more, which wasn't followed.", "r2SCAN": 34.2, "PBEsol": 34.1, "RPBE": 30.6}, {"member": "bcc Ta", "note": "In r²SCAN the path becomes unstable at about 21.0% strain and 22.9 GPa, which is 86% of its highest stress, by a long elastic wave that runs along about (1, 0, 0) in x, y and z and moves the atoms along (0, -0.4, -0.9). Beyond that the crystal would leave this path. It may fail there, or turn into a less symmetric form that carries more, which wasn't followed.", "r2SCAN": 26.6, "PBEsol": 27.5, "RPBE": 24.3}, {"member": "bcc W", "r2SCAN": 44.2, "PBEsol": 43.0, "RPBE": 39.4}], "agreement": {"margin": 0.2, "all methods": {"on_each_member's_sign": {"agree": 3, "disagree": 0}, "on_each_pair's_order": {"agree": 3, "disagree": 0}}, "PBEsol against r2SCAN": {"on_each_member's_sign": {"agree": 3, "disagree": 0}, "on_each_pair's_order": {"agree": 3, "disagree": 0}, "mean_difference": -0.133, "mean_absolute_difference_as_percent_of_the_mean_size": 2.1, "mean_absolute_difference_in_changes_between_members_as_percent_of_their_mean_size": 11.9}, "RPBE against r2SCAN": {"on_each_member's_sign": {"agree": 3, "disagree": 0}, "on_each_pair's_order": {"agree": 3, "disagree": 0}, "mean_difference": -3.57, "mean_absolute_difference_as_percent_of_the_mean_size": 10.2, "mean_absolute_difference_in_changes_between_members_as_percent_of_their_mean_size": 14.2}}}, {"quantity": "the strain at the peak, in per cent", "methods_and_checks": ["The ideal strength is the first peak of the true stress against the engineering strain, along a path that keeps the cell's periodicity and the symmetry that the load leaves. It is an upper bound for a crystal with no defects, and real ones usually fail far below it. Each functional followed its own path in VASP 6.6.1 (a patched build). On the cases calculated so far, the main method missed its check against published measurements, most of them taken from abstracts or at second hand: the limit in tension should be at least the strength of the best whiskers, nanowires and sheets, and was 2.4 times that at the median of 31 axes. But it was over 10% below in 5, mostly fcc metals along [1 1 0], whose measurements are themselves doubtful. Over all, the order was right in 84% of the pairs whose measurements differ by over 30%."], "members": [{"member": "bcc Mo", "note": "In r²SCAN the path becomes unstable at about 21.1% strain and 32.5 GPa, which is 95% of its highest stress, by a soft phonon at q = (1, 0, 0). Beyond that the crystal would leave this path. It may fail there, or turn into a less symmetric form that carries more, which wasn't followed.", "r2SCAN": 25.0, "PBEsol": 23.5, "RPBE": 25.0}, {"member": "bcc Ta", "note": "In r²SCAN the path becomes unstable at about 21.0% strain and 22.9 GPa, which is 86% of its highest stress, by a long elastic wave that runs along about (1, 0, 0) in x, y and z and moves the atoms along (0, -0.4, -0.9). Beyond that the crystal would leave this path. It may fail there, or turn into a less symmetric form that carries more, which wasn't followed.", "r2SCAN": 30.0, "PBEsol": 30.0, "RPBE": 30.0}, {"member": "bcc W", "r2SCAN": 27.5, "PBEsol": 25.0, "RPBE": 26.4}], "agreement": {"margin": 2.0, "all methods": {"on_each_member's_sign": {"agree": 3, "disagree": 0}, "on_each_pair's_order": {"agree": 2, "disagree": 0, "too_close_to_tell": 1}}, "PBEsol against r2SCAN": {"on_each_member's_sign": {"agree": 3, "disagree": 0}, "on_each_pair's_order": {"agree": 2, "disagree": 0, "too_close_to_tell": 1}, "mean_difference": -1.33, "mean_absolute_difference_as_percent_of_the_mean_size": 4.8, "mean_absolute_difference_in_changes_between_members_as_percent_of_their_mean_size": 50.0}, "RPBE against r2SCAN": {"on_each_member's_sign": {"agree": 3, "disagree": 0}, "on_each_pair's_order": {"agree": 2, "disagree": 0, "too_close_to_tell": 1}, "mean_difference": -0.367, "mean_absolute_difference_as_percent_of_the_mean_size": 1.3, "mean_absolute_difference_in_changes_between_members_as_percent_of_their_mean_size": 22.0}}}]}